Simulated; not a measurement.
{"property": "local vibrational modes of a defect", "host": "wurtzite GaN", "formula": "GaN", "defect": "an interstitial H", "symbol": "H_i", "charge": "+1", "space_group_of_the_host": "P6_3mc", "series": ["Local modes of an interstitial atom in wurtzite GaN", "Local modes of H_i in wurtzite GaN, by charge", "Local modes of H_i(+1) across hosts"], "method": "Every value is calculated by DFT, and not measured, in the plane-wave PAW program VASP 6.6.1, and is in the meta-GGA r²SCAN unless it's under another method's name. The cell has 72 sites, on the lattice of r²SCAN in our DFT code, with one mean-value k-point, a cutoff of 500 eV and the PAW files Ga_d_GW, H_GW and N_GW_new. Its charge has a uniform background, and its forces no correction for that. Each run began with a rough one in PBEsol, from neutral atoms, whose mismatch in charge can set off a BRMIX warning there. The form and spin that it starts from were the lowest at this charge in HSE06, in a search of many sites, shapes and spins in our DFT code, on an earlier build, in which this charge is stable for some Fermi levels. That leaves out states whose carrier spreads into the host's bands. Such a search misses a lower form in about 4% of cases. r²SCAN relaxed that start, and moved the light atom (H#1) by ±0.02 Å along three axes. The other force constants began as the perfect supercell's in r²SCAN, with guessed springs for new bonds. Those that a local mode needs were then calculated, by further moves along it, until at least 95% of it lay along calculated moves. That analysis is by our own code. To compare methods, the screened hybrid HSE06 and the GGAs PBEsol and RPBE were each set to relax the defect in that cell, and to move it there along the highest of those modes, up to three (only the highest of a degenerate set), allowing for a small change in their shape. All keep that one lattice. Each method's own would change its values. A stretch's anharmonic levels solve Schrödinger's equation on r²SCAN's curve along that mode alone. That leaves out its coupling to bends, rotation and the neighbours' own motion, which matters most for H between two atoms or in a strong hydrogen bond. There is no dispersion term, spin–orbit coupling, temperature or zero-point expansion of the lattice.", "lab_check": "For modes of H, r²SCAN passed a check against 43 measured lines, mostly stretches, in Si, Ge, III–V and II–VI compounds and oxides. Taking the anharmonic fundamental where one is given, it was 3.3% off on average and 12% at worst, and its changes between defects in one host were 15% off, with the right sign in all 61 that were over 3%. Ten of those stretches have only a harmonic value, which was 5% too high on average. With the same anharmonic shifts, HSE06 was about 4% off (mostly too high), PBEsol 6% (mostly too low) and RPBE 3%. Over both H and heavier atoms, 45 isotope shifts were 4.6% off. Most of the measured lines were read in abstracts, reviews and tables, and no mode in a gap of the host's bands was among them.", "known_error": "In 95 defects in oxides, nitrides and other crystals with wide gaps, a cell of about twice this size changed local modes by 0.5% on average and 2.6% at most, but for one that relaxed otherwise. A 2×2×2 k-mesh changed those of about 120 defects by 0.2% on average and 3% at most. Harder PAW files at 950 eV changed 115 defects' modes by 0.5% on average and 7% at most. Moving every atom changed three defects' by at most 0.2%. A mode near a band's edge can count as local in one cell and not in another, and one can be missed if it's weakly localised, above all in a gap, or if it lies mostly on a displaced neighbour. Under 1,000 cm⁻¹ HSE06's values, which come from its forces, are now and then rough. ", "definitions": "A local mode here lies outside the perfect crystal's phonon bands (over 1% above their top, or in a gap and 2.5% clear of them), and has at least 30% of its kinetic energy on the light atoms and their neighbours. The defect's other atoms may have modes of their own, which are given apart, and only where they were calculated and lie over 2% above the bands. The point group is that of the atoms within about 3 Å of the defect, to 0.05 Å. Modes that it makes degenerate are given as one, at their mean, since the cell's shape and its k-points can split them, and can lower the point group too. Wavenumbers are harmonic unless they're called anharmonic, and are for each element's commonest isotope. Whether a mode shows in infrared absorption or Raman scattering isn't calculated. A light atom's force constants and own wavenumbers are with every other atom held, along its three principal axes, and aren't lines of a spectrum. Its quartiles are those of the wavenumbers among which its kinetic energy along that axis is shared once all atoms move. Inside the host's bands these are rough, since they rest mostly on the perfect crystal's force constants, and are no sharp lines. A small v is a vacancy.", "structure_in_r²SCAN": {"shape": "One H lies between the sites, with 1 N at 1.01 Å. Of the host's other atoms, these have drawn apart: Ga–N from 1.95 to 2.92 Å.", "point_group": "C3v", "atoms_Å": {"H#1": "0.000 0.000 0.000", "N#2": "-0.004 -0.004 1.009", "Ga#3": "-0.006 -0.006 -1.908", "N#4": "-0.004 -0.005 -4.345"}, "largest_force_left_eV/Å": 0.007}, "electrons_in_r²SCAN": {"net_spin_μB": 0, "least_gap_within_one_spin_at_the_k_point_eV": 3.56, "energies_of_other_net_spins_above_it_unrelaxed_eV": {"2 μB": 3.52}}, "top_of_the_host's_phonon_bands_in_r²SCAN": "742 cm⁻¹, from the force constants of a perfect cell of 156 sites. Those lack the long-range field of the longest longitudinal optical waves, which may lie higher, or in a gap. Without that field a gap among the optical bands can also close, and a mode in it then isn't listed.", "local_modes": [{"r²SCAN_wavenumber_cm⁻¹": 3568, "degeneracy": 1, "lies": "381% above the host's phonon bands", "motion": "It mainly stretches N#2–H#1.", "shares_of_its_kinetic_energy": {"H#1": 0.94, "N#2": 0.06}, "moves_for_a_longest_of_1": {"H#1": "0.00 0.00 -1.00", "N#2": "0.00 0.00 0.07"}, "changes_of_bonds_with_those_moves": {"H#1–N#2": 1.07, "H#1–Ga#3": -1.0}, "direction_of_H#1's_move": "0° from the c axis", "isotopes_in_r²SCAN": [{"change": "D in place of H at H#1", "wavenumber_cm⁻¹": 2596, "shift_cm⁻¹": -972.0, "ratio_of_H's_to_D's": 1.374}, {"change": "¹⁵N in place of ¹⁴N at N#2", "wavenumber_cm⁻¹": 3561, "shift_cm⁻¹": -6.8}], "anharmonic_in_r²SCAN": {"fundamental_cm⁻¹": 3451, "change_from_the_harmonic_%": -3.3, "first_overtone_cm⁻¹": 6796, "fundamental_with_D_cm⁻¹": 2533, "ratio_of_H's_to_D's": 1.362, "change_in_N#2–H#1_in_Å_and_energy_in_eV": ["-0.255 2.641", "-0.128 0.475", "0.000 0.000", "0.128 0.278", "0.255 0.894", "0.383 1.674"], "notes": ["Of the terms that are left out, the neighbours' giving way to its mean pull would by itself lower it by roughly 1%."]}, "by_method_cm⁻¹": {"r²SCAN": 3568, "HSE06": 3652, "PBEsol": 3458, "RPBE": 3537}, "methods'_range_as_%_of_their_mean": 5.5}, {"r²SCAN_wavenumber_cm⁻¹": 493, "degeneracy": "none, as these are two separate modes, which are given here at their mean", "split_in_this_cell_into_cm⁻¹": [505, 482], "lies": "in the gap between the host's phonon bands, from 342 to 538 cm⁻¹", "motion": "It's mostly a motion of other atoms, with under a tenth of its kinetic energy on H#1.", "shares_of_its_kinetic_energy": {"N#2": 0.36, "N#4": 0.34, "H#1": 0.02}, "isotopes_in_r²SCAN": [{"change": "D in place of H at H#1", "no_value": "It then mixes with other modes, or no longer counts as local."}], "by_method_cm⁻¹": {"r²SCAN": 505, "HSE06": 500, "PBEsol": 490, "RPBE": 500}, "methods'_range_as_%_of_their_mean": 2.9}], "light_atoms_in_r²SCAN": [{"atom": "H#1", "neighbours_Å": {"N#2": 1.009, "Ga#3": 1.908}, "angle_between_them_°": 179, "principal_axes": [{"axis": "0.00 0.00 1.00", "force_constant_eV/Å²": 44.5, "own_wavenumber_cm⁻¹": 3467, "quartiles_cm⁻¹": [3570, 3570, 3570]}, {"axis": "0.51 0.86 0.00", "force_constant_eV/Å²": 1.22, "own_wavenumber_cm⁻¹": 573, "quartiles_cm⁻¹": [540, 540, 650]}, {"axis": "0.86 -0.51 0.00", "force_constant_eV/Å²": 1.21, "own_wavenumber_cm⁻¹": 571, "quartiles_cm⁻¹": [520, 540, 650]}], "harmonic_zero_point_energy_saved_by_D_meV": 81}], "bonds_by_method_Å": {"H#1–N#2": {"r²SCAN": 1.009, "HSE06": 1.006, "PBEsol": 1.023, "RPBE": 1.013}}, "host_crystal": {"primitive_cell_Å": ["3.1839 0.0000 0.0000", "-1.5920 2.7574 0.0000", "0.0000 0.0000 5.1846"], "supercell_matrices": {"72 sites": [[-2, 1, 1], [2, -1, 1], [3, 3, 1]]}}, "run_times": ["r²SCAN relaxation, force constants and local modes, in VASP, in the small cell (73 atoms): 4,310 s on 16 vCPUs (AMD EPYC).", "HSE06 relaxation and displacements, in VASP, in the small cell (73 atoms): 1,727 s on 32 vCPUs (Intel Xeon).", "PBEsol relaxation and displacements, in VASP, in the small cell (73 atoms): 391 s on 16 vCPUs (AMD EPYC).", "RPBE relaxation and displacements, in VASP, in the small cell (73 atoms): 273 s on 16 vCPUs (Intel Xeon).", "r²SCAN single point at another spin, in VASP, in the small cell (73 atoms): 209 s on 16 vCPUs (AMD EPYC)."]}